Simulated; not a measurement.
{"material": "Pm-3m RuAl(110) on R-3m Ba₂NF(10-14)", "family": "metals on semiconductors and insulators", "design": {"substrate": "Ba2NF", "film": "RuAl", "fit": 1}, "method": "One abrupt interface between two stoichiometric slabs in vacuum, at 0 K, with the film strained to the substrate. Indices are on the axes of each space group's standard setting. Each crystal was relaxed beforehand in r²SCAN+rVV10 in VASP. The learned potential PET-MAD ranked its faces and endings, and with D3 chose the arrangement, and but for magnetic metals and some other magnets set the film's thinning and inner displacements and each slab's far face, which DFT holds as they are. r²SCAN+rVV10 in our DFT code (PAW, 480 eV, dipole correction) relaxed up to 6 Å on each side of the interface, and the same atoms of each slab alone, for up to three pairs of endings. The values are those of the pair with the highest work of separation less the cost of its two cuts, which is the potential's less what the bare slabs gain in DFT. Band edges are those of the unstrained bulk crystals in HSE06, plus any spin–orbit shift from r²SCAN in VASP, lined up by the atoms' potentials in each slab's middle, and followed to the interface along any field there.", "check_against_measurements": {"summary": "The barriers were compared with published measurements on 249 pairs, whatever face was measured and with a pair's two barriers related by its measured gap, and were 0.45 eV off for electrons and 0.53 for holes (root mean square), with the largest misses on wide gaps. Their differences between two substrates under one metal beat predicting none, though for electrons only narrowly without the gaps of over 5 eV, but those between two metals on one substrate didn't: they were 0.44 eV off against 0.38, though 70% of those measured at 0.2 eV or more had the right sign. The works were compared with those of 62 pairs, mostly from liquid drops on ceramics or glass and then raised by 28% (the median by which the solid metals' calculated surface energies exceed their liquids' measured surface tensions), and were 0.76 J/m² too high on average, most of all on nitrides, SiC and diamond, and their differences were worse than predicting none (1.04 against 0.54 J/m²). The dipole is unchecked. Where two metals' barriers were calculated to differ by 0.65 eV or more, the measured difference was typically a third of that, so a ranking of metals is the calculation's, and may not hold in real contacts. The 25 electron barriers that were calculated at 0.6 eV or less, with 1.5 eV or more for holes, were 0.5 eV too low on average. About a fifth of the library was added after this comparison: most of its magnets, ordered alloys and semimetals, every crystal of over 24 atoms, and those with Pr, Nd or a noble gas. Eleven electron barriers with those metals, seven of them Cr's, were then 0.77 eV off, or 0.43 without Cr on BN, which was 2.2 eV too low. Three more were stopped unfinished.", "properties": {"electron barrier": {"bar": "missed, with an error in a change of substrate of 0.63 eV, against a bar of 0.40 and 1.31 for predicting no change", "least_change_taken_as_resolved": "0.65 eV"}, "hole barrier": {"bar": "missed, with an error in a change of substrate of 0.80 eV, against a bar of 0.40 and 1.71 for predicting no change", "least_change_taken_as_resolved": "0.8 eV"}}, "failed": {"a barrier's change between two metals on one substrate": "an error of 0.44 eV, against a bar of 0.40 and 0.38 for predicting no change", "work of separation": "an error in a change of 1.04 J/m², against a bar of 0.45 and 0.54 for predicting no change"}}, "known_limit": "Against measurements of liquid metals on crystals with a gap, this method's works of separation did worse than predicting no change. They are those of ideal, clean faces, and can be many times the measured ones, above all on diamond, SiC and nitrides. Our DFT code often warns that a k-mesh, which is shifted off Γ, lacks the crystal's symmetry. For 107 bulk crystals with that warning, the HSE06 gaps were within 0.1 eV of VASP's. Its effect on the slabs is untested.", "warnings": ["Nothing tests how far the two crystals would react in time, or whether this interface could be grown. Other faces, endings or oxygen contents can give very different values."], "caution": "Some of these results are doubtful; see the notes after them.", "substrate": {"formula": "Ba2NF", "space_group": "R-3m", "lattice_lengths_A": [3.977, 3.977, 19.709], "face": "(10-14)", "cells_in_the_ending": 1, "outer_planes_before_relaxing": "Ba₂NF, Ba₂NF at 2.9 Å", "on_the_relaxed_bare_face": "each element's outermost atom lies at a depth of 0.0 Å for Ba, 0.2 Å for F and 0.3 Å for N", "hse06_gap_eV": 1.84, "r2scan_rvv10_gap_without_spin_orbit_coupling_eV": 1.1, "spin_orbit_coupling_included": true, "bare_ionisation_energy_eV": 2.82, "bare_electron_affinity_eV": 0.98}, "film": {"formula": "RuAl", "space_group": "Pm-3m", "lattice_lengths_A": [2.979, 2.979, 2.979], "face": "(110)", "cells_in_the_ending": 1, "outer_planes_before_relaxing": "RuAl, RuAl at 2.1 Å", "on_the_relaxed_bare_face": "each element's outermost atom lies at a depth of 0.0 Å for Ru and 0.0 Å for Al", "note": "The lattice lengths are the unstrained crystal's, and the bare levels the strained film's.", "bare_work_function_eV": 4.91}, "fit": "8 cells of RuAl(110) on 3 of Ba₂NF(10-14), with [1-10] along [20-2-1], in 95.6 Å² and 192 atoms; the film is strained by +0.1% and −4.9% in the plane and +1.8% along its normal", "values": {"electron_barrier_eV": 0.18, "hole_barrier_eV": 1.66, "work_of_separation_J_per_m2": 1.57, "shortest_distance_across_A": 1.9, "interface_dipole_eV": 3.75}, "standard_errors": {"electron_barrier_eV": 0.2, "hole_barrier_eV": 0.2, "interface_dipole_eV": 0.2}, "definitions": {"electron_barrier_eV": "The substrate's conduction edge less the Fermi level.", "hole_barrier_eV": "The Fermi level less the substrate's valence edge.", "work_of_separation_J_per_m2": "The energy to part the interface into two relaxed slabs, with the film still strained.", "shortest_distance_across_A": "The shortest distance between an atom of the substrate and one of the film.", "interface_dipole_eV": "How far joining raises the film's levels against the substrate's, from where a common vacuum level puts them.", "standard_errors": "Rough allowances for tied endings, a field in a slab, charge in r²SCAN's bands or a semimetal's gap on the k-mesh. They aren't statistical, and leave out the method's own error."}, "search": ["the learned potential PET-MAD, with D3's dispersion, relaxed 32 placings, and has a work of separation of 1.74 J/m² for this one", "Ba₂NF ends, before relaxing and in one cell of its face, in Ba₂NF, Ba₂NF at 2.9 Å", "RuAl ends, before relaxing and in one cell of its face, in RuAl, RuAl at 2.1 Å"], "other_endings": [], "bonding": "shortest distance across 1.90 Å (Al–N, the film's atom first); contacts within 1.17 times their covalent radii and 0.7 Å of both atoms' shortest: Al–N 5.2 per nm² at 1.90–2.02 Å, Ru–N 4.2 per nm² at 2.53–2.54 Å, Ru–Ba 8.4 per nm² at 2.88–3.19 Å, Al–Ba 4.2 per nm² at 3.53–3.57 Å", "structure": {"cell_A": [[0.0, 8.015, 0.0], [-11.93, 0.0, 0.0], [0.0, 0.0, 48.0]], "symbols": "Ba N F Ba Ba N F Ba Ba N F Ba Ba N F Ba Ba N F Ba Ba N F Ba Ba N F Ba Ba N F Ba Ba N F Ba Ba N F Ba Ba N F Ba Ba N F Ba Ba N F Ba Ba N F Ba Ba N F Ba Ba N F Ba Ba N F Ba Ba N F Ba Ba N F Ba Ba N F Ba Ba N F Ba Ba N F Ba Ba N F Ba Ba N F Ba Ru Al Ru Al Ru Al Ru Al Ru Al Ru Al Ru Al Ru Al Ru Al Ru Al Ru Al Ru Al Ru Al Ru Al Ru Al Ru Al Ru Al Ru Al Ru Al Ru Al Ru Al Ru Al Ru Al Ru Al Ru Al Ru Al Ru Al Ru Al Ru Al Ru Al Ru Al Ru Al Ru Al Ru Al Ru Al Ru Al Ru Al Ru Al Ru Al Ru Al Ru Al Ru Al Ru Al Ru Al Ru Al Ru Al Ru Al Ru Al", "substrate_atoms": 96, "positions_from_the_learned_potential_A": [[-7.95, 0.51, 7.21], [-5.96, 2.2, 7.56], [-5.95, 6.34, 7.4], [-3.98, 4.15, 7.44], [-5.97, 2.36, 10.1], [-3.98, 4.27, 10.12], [-3.97, 0.23, 10.01], [-5.97, 6.12, 10.23], [-7.95, 4.28, 12.93], [-5.97, 6.17, 13.01], [-5.97, 2.16, 13.01], [-3.98, 0.04, 13.09], [-5.97, 6.25, 15.75], [-3.98, 0.12, 15.83], [-3.98, 4.13, 15.83], [-5.97, 2.01, 15.91], [-7.95, 0.21, 18.57], [-5.97, 2.1, 18.65], [-5.97, 6.1, 18.65], [-3.98, 3.98, 18.73], [-5.97, 2.18, 21.39], [-3.98, 4.07, 21.47], [-3.98, 0.06, 21.47], [-5.97, 5.96, 21.55], [-7.95, 4.16, 24.21], [-5.96, 6.24, 24.42], [-5.95, 1.98, 24.45], [-3.96, 7.88, 24.27], [-5.96, 5.81, 27.32], [-7.52, 7.85, 28.68], [-7.86, 3.74, 26.79], [-5.95, 1.8, 27.39], [-3.97, 0.51, 7.21], [-1.98, 2.2, 7.56], [-1.98, 6.34, 7.4], [-0.01, 4.15, 7.44], [-1.99, 2.36, 10.1], [-0.0, 4.27, 10.12], [-11.93, 0.23, 10.01], [-1.99, 6.12, 10.23], [-3.98, 4.28, 12.93], [-1.99, 6.17, 13.01], [-1.99, 2.16, 13.01], [-0.0, 0.04, 13.09], [-1.99, 6.25, 15.75], [-0.0, 0.12, 15.83], [-0.0, 4.13, 15.83], [-1.99, 2.01, 15.91], [-3.98, 0.21, 18.57], [-1.99, 2.1, 18.65], [-1.99, 6.1, 18.65], [-0.0, 3.98, 18.73], [-1.99, 2.18, 21.39], [-0.0, 4.07, 21.47], [-0.0, 0.06, 21.47], [-1.99, 5.96, 21.55], [-3.97, 4.16, 24.21], [-2.07, 6.1, 24.4], [-1.98, 2.02, 24.47], [-0.0, 7.87, 24.61], [-1.95, 5.82, 27.33], [-4.4, 7.85, 28.68], [-4.04, 3.73, 26.79], [-1.96, 1.93, 27.44], [-11.93, 0.51, 7.21], [-9.94, 2.2, 7.56], [-9.93, 6.34, 7.4], [-7.96, 4.15, 7.44], [-9.95, 2.36, 10.1], [-7.95, 4.27, 10.12], [-7.95, 0.23, 10.01], [-9.94, 6.12, 10.23], [-11.93, 4.28, 12.93], [-9.94, 6.17, 13.01], [-9.94, 2.16, 13.01], [-7.95, 0.04, 13.09], [-9.94, 6.25, 15.75], [-7.95, 0.12, 15.83], [-7.95, 4.13, 15.83], [-9.94, 2.01, 15.91], [-11.93, 0.21, 18.57], [-9.94, 2.1, 18.65], [-9.94, 6.1, 18.65], [-7.95, 3.98, 18.73], [-9.94, 2.18, 21.39], [-7.95, 4.07, 21.47], [-7.95, 0.06, 21.47], [-9.94, 5.96, 21.55], [-11.92, 4.15, 24.2], [-9.85, 6.1, 24.37], [-9.92, 2.02, 24.48], [-7.98, 7.88, 24.28], [-9.97, 5.83, 27.34], [-11.92, 7.89, 27.29], [-11.92, 3.84, 26.86], [-9.96, 1.93, 27.45], [-7.45, 3.86, 40.79], [-8.94, 1.85, 40.73], [-7.45, 1.85, 38.63], [-8.94, 3.86, 38.67], [-7.45, 3.86, 36.53], [-8.94, 1.85, 36.51], [-7.45, 1.85, 34.39], [-8.93, 3.86, 34.41], [-7.46, 3.86, 32.28], [-8.92, 1.84, 32.28], [-7.48, 1.88, 30.12], [-9.0, 3.86, 30.27], [-7.45, 7.87, 40.79], [-8.94, 5.86, 40.73], [-7.45, 5.86, 38.63], [-8.94, 7.86, 38.67], [-7.45, 7.87, 36.53], [-8.94, 5.86, 36.51], [-7.45, 5.87, 34.38], [-8.94, 7.86, 34.36], [-7.43, 7.86, 32.2], [-8.92, 5.87, 32.28], [-7.48, 5.83, 30.11], [-8.9, 7.86, 30.04], [-10.43, 3.86, 40.79], [-11.92, 1.85, 40.73], [-10.43, 1.85, 38.63], [-11.92, 3.86, 38.67], [-10.43, 3.86, 36.53], [-11.93, 1.85, 36.51], [-10.43, 1.85, 34.4], [-11.92, 3.86, 34.43], [-10.44, 3.86, 32.31], [-11.92, 1.84, 32.33], [-10.49, 1.78, 30.2], [-11.92, 3.86, 30.21], [-10.43, 7.87, 40.79], [-11.92, 5.86, 40.73], [-10.43, 5.86, 38.63], [-11.92, 7.86, 38.67], [-10.43, 7.87, 36.53], [-11.93, 5.86, 36.51], [-10.43, 5.87, 34.39], [-11.92, 7.86, 34.38], [-10.43, 7.86, 32.21], [-11.92, 5.87, 32.32], [-10.49, 5.95, 30.2], [-11.92, 7.87, 29.18], [-1.48, 3.86, 40.79], [-2.98, 1.85, 40.73], [-1.49, 1.85, 38.63], [-2.98, 3.86, 38.67], [-1.49, 3.86, 36.53], [-2.98, 1.85, 36.51], [-1.49, 1.85, 34.4], [-2.98, 3.86, 34.41], [-1.47, 3.86, 32.31], [-2.99, 1.84, 32.28], [-1.43, 1.78, 30.2], [-2.91, 3.86, 30.27], [-1.48, 7.87, 40.79], [-2.98, 5.86, 40.73], [-1.49, 5.86, 38.63], [-2.98, 7.86, 38.67], [-1.49, 7.87, 36.53], [-2.98, 5.86, 36.51], [-1.49, 5.87, 34.39], [-2.98, 7.86, 34.36], [-1.49, 7.86, 32.22], [-3.0, 5.87, 32.27], [-1.42, 5.95, 30.2], [-3.01, 7.86, 30.04], [-4.47, 3.86, 40.79], [-5.96, 1.85, 40.73], [-4.47, 1.85, 38.63], [-5.96, 3.86, 38.67], [-4.47, 3.86, 36.53], [-5.96, 1.85, 36.51], [-4.47, 1.85, 34.38], [-5.96, 3.86, 34.4], [-4.46, 3.86, 32.28], [-5.96, 1.85, 32.23], [-4.44, 1.88, 30.12], [-5.96, 3.86, 30.28], [-4.47, 7.87, 40.79], [-5.96, 5.86, 40.73], [-4.47, 5.86, 38.63], [-5.96, 7.86, 38.67], [-4.47, 7.87, 36.53], [-5.96, 5.86, 36.51], [-4.47, 5.87, 34.38], [-5.96, 7.86, 34.37], [-4.49, 7.86, 32.2], [-5.96, 5.86, 32.23], [-4.43, 5.83, 30.11], [-5.96, 7.85, 29.94]], "relaxed_positions_A": [[-7.95, 0.51, 7.21], [-5.96, 2.2, 7.56], [-5.95, 6.34, 7.4], [-3.98, 4.15, 7.44], [-5.97, 2.36, 10.1], [-3.98, 4.27, 10.12], [-3.97, 0.23, 10.01], [-5.97, 6.12, 10.23], [-7.95, 4.28, 12.93], [-5.97, 6.17, 13.01], [-5.97, 2.16, 13.01], [-3.98, 0.04, 13.09], [-5.97, 6.25, 15.75], [-3.98, 0.12, 15.83], [-3.98, 4.13, 15.83], [-5.97, 2.01, 15.91], [-7.95, 0.21, 18.57], [-5.97, 2.1, 18.65], [-5.97, 6.1, 18.65], [-3.98, 3.98, 18.73], [-5.97, 2.18, 21.39], [-3.98, 4.07, 21.47], [-3.98, 0.06, 21.47], [-5.97, 5.96, 21.55], [-7.94, 4.17, 24.2], [-5.96, 6.28, 24.26], [-5.96, 2.01, 24.34], [-3.96, 7.94, 24.28], [-5.96, 5.86, 27.36], [-7.51, 7.86, 28.66], [-7.9, 3.72, 26.74], [-5.96, 1.82, 27.42], [-3.97, 0.51, 7.21], [-1.98, 2.2, 7.56], [-1.98, 6.34, 7.4], [-0.01, 4.15, 7.44], [-1.99, 2.36, 10.1], [-0.0, 4.27, 10.12], [-11.93, 0.23, 10.01], [-1.99, 6.12, 10.23], [-3.98, 4.28, 12.93], [-1.99, 6.17, 13.01], [-1.99, 2.16, 13.01], [0.0, 0.04, 13.09], [-1.99, 6.25, 15.75], [0.0, 0.12, 15.83], [0.0, 4.13, 15.83], [-1.99, 2.01, 15.91], [-3.98, 0.21, 18.57], [-1.99, 2.1, 18.65], [-1.99, 6.1, 18.65], [0.0, 3.98, 18.73], [-1.99, 2.18, 21.39], [0.0, 4.07, 21.47], [0.0, 0.06, 21.47], [-1.99, 5.96, 21.55], [-3.99, 4.17, 24.2], [-2.09, 6.11, 24.31], [-1.96, 2.06, 24.35], [0.0, 7.92, 24.57], [-1.98, 5.85, 27.32], [-4.41, 7.86, 28.66], [-4.02, 3.73, 26.74], [-1.98, 1.93, 27.44], [-11.93, 0.51, 7.21], [-9.94, 2.2, 7.56], [-9.93, 6.34, 7.4], [-7.96, 4.15, 7.44], [-9.95, 2.36, 10.1], [-7.95, 4.27, 10.12], [-7.95, 0.23, 10.01], [-9.94, 6.12, 10.23], [-11.93, 4.28, 12.93], [-9.94, 6.17, 13.01], [-9.94, 2.16, 13.01], [-7.95, 0.04, 13.09], [-9.94, 6.25, 15.75], [-7.95, 0.12, 15.83], [-7.95, 4.13, 15.83], [-9.94, 2.01, 15.91], [-11.93, 0.21, 18.57], [-9.94, 2.1, 18.65], [-9.94, 6.1, 18.65], [-7.95, 3.98, 18.73], [-9.94, 2.18, 21.39], [-7.95, 4.07, 21.47], [-7.95, 0.06, 21.47], [-9.94, 5.96, 21.55], [-11.93, 4.17, 24.2], [-9.84, 6.11, 24.3], [-9.96, 2.06, 24.35], [-7.97, 7.93, 24.28], [-9.95, 5.85, 27.32], [-11.93, 7.9, 27.19], [-11.92, 3.81, 26.81], [-9.93, 1.93, 27.44], [-7.45, 3.86, 40.83], [-8.94, 1.85, 40.77], [-7.45, 1.85, 38.68], [-8.94, 3.85, 38.71], [-7.45, 3.86, 36.57], [-8.94, 1.85, 36.56], [-7.44, 1.84, 34.43], [-8.94, 3.86, 34.45], [-7.47, 3.86, 32.31], [-8.92, 1.85, 32.33], [-7.49, 1.9, 30.15], [-9.04, 3.86, 30.3], [-7.45, 7.86, 40.83], [-8.94, 5.86, 40.77], [-7.45, 5.86, 38.68], [-8.94, 7.86, 38.71], [-7.45, 7.86, 36.57], [-8.94, 5.86, 36.56], [-7.44, 5.87, 34.43], [-8.93, 7.86, 34.39], [-7.43, 7.86, 32.22], [-8.92, 5.86, 32.33], [-7.5, 5.82, 30.15], [-8.88, 7.87, 30.03], [-10.43, 3.86, 40.83], [-11.92, 1.85, 40.77], [-10.43, 1.85, 38.68], [-11.92, 3.85, 38.71], [-10.43, 3.86, 36.57], [-11.92, 1.85, 36.56], [-10.42, 1.83, 34.44], [-11.92, 3.86, 34.47], [-10.44, 3.86, 32.35], [-11.92, 1.85, 32.39], [-10.52, 1.73, 30.25], [-11.92, 3.87, 30.28], [-10.43, 7.86, 40.83], [-11.92, 5.86, 40.77], [-10.43, 5.86, 38.68], [-11.92, 7.86, 38.71], [-10.43, 7.86, 36.57], [-11.92, 5.86, 36.56], [-10.42, 5.88, 34.44], [-11.92, 7.86, 34.41], [-10.43, 7.86, 32.25], [-11.92, 5.86, 32.38], [-10.51, 6.0, 30.24], [-11.92, 7.87, 29.09], [-1.48, 3.86, 40.83], [-2.97, 1.85, 40.77], [-1.49, 1.85, 38.68], [-2.98, 3.85, 38.71], [-1.49, 3.86, 36.57], [-2.98, 1.85, 36.56], [-1.49, 1.83, 34.44], [-2.98, 3.86, 34.45], [-1.47, 3.86, 32.35], [-3.0, 1.85, 32.33], [-1.4, 1.73, 30.25], [-2.88, 3.86, 30.3], [-1.48, 7.86, 40.83], [-2.97, 5.86, 40.77], [-1.49, 5.86, 38.68], [-2.98, 7.86, 38.71], [-1.49, 7.86, 36.57], [-2.98, 5.86, 36.56], [-1.49, 5.88, 34.44], [-2.99, 7.86, 34.39], [-1.49, 7.86, 32.25], [-3.0, 5.86, 32.33], [-1.41, 6.0, 30.24], [-3.04, 7.87, 30.03], [-4.47, 3.86, 40.83], [-5.96, 1.85, 40.77], [-4.47, 1.85, 38.68], [-5.96, 3.85, 38.71], [-4.47, 3.86, 36.57], [-5.96, 1.85, 36.56], [-4.48, 1.84, 34.43], [-5.96, 3.86, 34.43], [-4.45, 3.86, 32.31], [-5.96, 1.86, 32.27], [-4.42, 1.9, 30.15], [-5.96, 3.86, 30.31], [-4.47, 7.86, 40.83], [-5.96, 5.86, 40.77], [-4.47, 5.86, 38.68], [-5.96, 7.86, 38.71], [-4.47, 7.86, 36.57], [-5.96, 5.86, 36.56], [-4.48, 5.87, 34.43], [-5.96, 7.86, 34.39], [-4.49, 7.86, 32.22], [-5.96, 5.85, 32.27], [-4.42, 5.82, 30.15], [-5.96, 7.86, 29.95]], "largest_force_eV_per_A": 0.079}, "notes_on_the_results": {"warnings": ["The Fermi level has reached r²SCAN's own conduction band, whose carriers hold it back, so the barriers are less sure. The edges are read just behind the relaxed atoms.", "The joined cell has rearranged, moving an atom of N in Ba₂NF by 1.6 Å, and another search could end elsewhere."]}, "run_times": ["structure search with the learned potential PET-MAD and D3 (192 atoms): 182 s on 16 vCPUs (AMD EPYC).", "r²SCAN+rVV10 potentials and edges of a bulk crystal in our DFT code (4 atoms): 5 s on 16 vCPUs (AMD EPYC).", "HSE06 band edges of a bulk crystal in our DFT code (4 atoms): 5 s on 16 vCPUs (AMD EPYC).", "r²SCAN+rVV10 relaxation of a slab in our DFT code, 3 runs (96 to 192 atoms): 83 to 704 s each on 16 vCPUs (Intel Xeon).", "r²SCAN+rVV10 single point of a slab in our DFT code (192 atoms): 251 s on 60 vCPUs (AMD EPYC).", "r²SCAN+rVV10 single point of a slab in our DFT code, 2 runs (96 atoms): 155 to 341 s each on 16 vCPUs (Intel Xeon)."]}